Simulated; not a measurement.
{"property": "ideal shear strength", "host": "BaSnO3", "host_structure": "cubic perovskite", "load": "shear on (1 1 0) along [1 -1 0]", "series": ["Ideal strengths of cubic perovskite BaSnO3", "The ideal strength of cubic perovskite crystals in shear on (1 1 0) along [1 -1 0]"], "definition": "The crystal's (1 1 0) planes, whose normal is z, are sheared evenly towards [1 -1 0], which is x, with its atoms and the other five stresses relaxed. The ideal strength is the first peak of the true stress against the engineering strain, along a path that keeps the cell's periodicity and the symmetry that the load leaves. It is an upper bound for a crystal with no defects, and real ones usually fail far below it.", "method": "r²SCAN, PBEsol and RPBE each relaxed the crystal and followed its own path, in VASP 6.6.1 (a patched build), in a cell of 5 atoms with 256 k-points and Gaussian smearing of 0.07 eV. All values are from plane waves to 600 eV and the PAW datasets Ba_sv_GW, Sn_d_GW and O_GW_new. Stresses were corrected for the basis's Pulay stress. An optimiser of ours relaxed whatever the load's symmetry leaves free, until what was left should change the stress by about 1% or 0.02 GPa, though a point, even the peak, can be some 6% high where the crystal is about to give way. The highest point was then nudged, within that symmetry, and relaxed again more tightly. A fall of under 2% or 0.03 GPa isn't counted as a peak. The peak is the highest calculated point, so its strain can be off by half a step, and its stress can be about 2% low. HSE06 is a single point at r²SCAN's peak, on 54 k-points. Its stress is the slope of its energy along that path, with r²SCAN's change to the finer mesh added, so it only estimates its own peak. The runs had no spin. r²SCAN's path was tested near its highest stress, and further back if it was unstable there. The test took the phonons by finite displacements (Phonopy), at the 4 wavevectors of a supercell of 20 atoms with 27 k-points, and long waves in every direction from the elastic constants under that stress. It misses instabilities at other wavevectors, and any that has healed by that strain. Wavevectors are in the conventional cell's reciprocal vectors. A long wave's stiffness isn't given where a phonon at Γ is imaginary. Gaps are those on the k-mesh. There is no spin–orbit coupling, zero-point motion or temperature.", "known_errors": "On the cases calculated so far, the main method missed its check against published measurements, most of them taken from abstracts or at second hand: a crystal's lowest limit in shear differed from the stress at an indenter's first pop-in by 38% (1.9 GPa) at the median of 22 crystals, and was the higher in 12, and the order was right in 83% of the pairs whose measurements differ by over 30%. In a sample of cases, a finer k-mesh with less smearing moved most peaks by under 1%, but several metals' by up to 7%. Where a curve pauses, the mesh can also decide whether that pause counts as the first peak, and so change the value severalfold. Single points in a second code, our DFT code, on the same structures gave most peak stresses within 2%, and all over 1 GPa within 6%. Where PBEsol's peak was estimated in the same way as HSE06's, as a test, it missed that functional's own by 1% at the median, but by over 10% in a few cases.", "peak_stress_GPa": {"r2SCAN": 19.0, "PBEsol": 18.5, "RPBE": 14.0, "HSE06": 18.5}, "agreement": "The methods span 5 GPa, or 29% of their mean size.", "strain_at_the_peak_percent": {"r2SCAN": 31.5, "PBEsol": 31.5, "RPBE": 31.5}, "how_the_path_ends": {"r2SCAN, PBEsol and RPBE": "The stress passes through a smooth peak."}, "earlier_instability": "In r²SCAN the path becomes unstable at about 7.1% strain and 6.97 GPa, which is 37% of its highest stress, by a soft phonon at q = (0, 0.5, 0.5). Beyond that the crystal would leave this path. It may fail there, or turn into a less symmetric form that carries more, which wasn't followed.", "peak_stress_over_modulus_under_this_load_r2SCAN": 0.188, "unstrained_crystal": {"space_group": "Pm-3m (221)", "conventional_cell_to_which_the_indices_refer": {"r2SCAN": {"a_ang": 4.133}, "PBEsol": {"a_ang": 4.122}, "RPBE": {"a_ang": 4.216}}, "modulus_under_this_load_from_the_elastic_constants_r2SCAN_GPa": 101, "the_same_from_a_parabola_through_the_path's_first_three_points_r2SCAN_GPa": 101, "structure_r2SCAN": {"cell_ang": [[2.922, 0.0, 2.922], [-2.922, 0.0, 2.922], [0.0, -4.133, 0.0]], "atoms_ang": ["Ba 0.000 0.000 0.000", "Sn 0.000 -2.067 2.922", "O 0.000 0.000 2.922", "O -1.461 -2.067 1.461", "O 1.461 -2.067 1.461"]}}, "path_r2SCAN": {"columns": ["strain_percent", "stress_GPa", "energy_meV_per_atom", "volume_change_percent", "strain_along_z_percent", "the_Sn–O_bond_that_stretches_most_ang", "gap_eV"], "rows": ["0.0 | 0.0 | 0.0 | 0.0 | 0.0 | 2.067 | 1.52", "1.4 | 1.41 | 0.9 | 0.0 | 0.0 | 2.081 | 1.5", "3.5 | 3.5 | 5.4 | 0.1 | 0.1 | 2.105 | 1.49", "7.0 | 6.85 | 21.3 | 0.5 | 0.4 | 2.147 | 1.44", "10.5 | 9.94 | 47.2 | 1.2 | 1.0 | 2.193 | 1.38", "14.0 | 12.6 | 81.7 | 2.1 | 1.8 | 2.243 | 1.31", "17.5 | 14.9 | 123.8 | 3.1 | 2.8 | 2.294 | 1.21", "21.0 | 16.7 | 171.8 | 4.5 | 4.0 | 2.349 | 1.09", "24.5 | 17.9 | 224.2 | 5.9 | 5.4 | 2.406 | 0.94", "28.0 | 18.6 | 279.3 | 7.6 | 6.9 | 2.464 | 0.79", "31.5 | 19.0 | 335.9 | 9.3 | 8.4 | 2.523 | 0.64", "35.0 | 18.8 | 392.5 | 11.1 | 10.1 | 2.583 | 0.47", "38.5 | 18.4 | 448.3 | 12.9 | 11.7 | 2.643 | 0.31"]}, "tests_of_stability_r2SCAN": {"columns": ["strain_percent", "lowest_phonon", "stiffness_of_the_softest_long_wave_GPa"], "rows": ["7.0 | 0.48 THz at q = (0, 0.5, 0.5) | 84.8", "10.5 | 2.43i THz at q = (0, 0.5, 0.5) | 75.3", "17.5 | 5.84i THz at Γ | –", "28.0 | 9.00i THz at Γ | –"]}, "path_PBEsol_strain_percent_and_stress_GPa": "0.0 0.0; 1.4 1.39; 3.5 3.45; 7.0 6.78; 10.5 9.85; 14.0 12.5; 17.5 14.7; 21.0 16.4; 24.5 17.6; 28.0 18.2; 31.5 18.5; 35.0 18.2; 38.5 17.7", "path_RPBE_strain_percent_and_stress_GPa": "0.0 0.0; 1.4 1.09; 3.5 2.71; 7.0 5.3; 10.5 7.66; 14.0 9.69; 17.5 11.3; 21.0 12.6; 24.5 13.4; 28.0 13.8; 31.5 14.0; 35.0 13.7; 38.5 13.4", "at_the_highest_stress_r2SCAN": {"space_group": "P2/m (10)", "stresses_xx_yy_zz_yz_xz_xy_GPa_tension_positive": [-0.01, -0.02, -0.03, 0.0, 19.0, 0.0], "bonds_in_the_cell_with_their_lengths_unstrained_and_here_ang": ["2 Sn–O: 2.07 to 2.52", "2 Ba–O: 2.92 to 3.30", "4 Ba–O: 2.92 to 3.23", "2 Ba–O: 2.92 to 3.01", "2 Sn–O: 2.07 to 2.02", "4 Ba–O: 2.92 to 2.77", "2 Sn–O: 2.07 to 1.90"], "structure": {"cell_ang": [[3.928, 0.0, 3.168], [-2.086, 0.0, 3.168], [0.0, -4.049, 0.0]], "atoms_ang": ["Ba 0.000 0.000 0.000", "Sn 0.921 -2.024 3.168", "O 0.921 0.000 3.168", "O -1.043 -2.024 1.584", "O 1.964 -2.024 1.584"]}}, "gaps_there_on_HSE06's_mesh_eV": {"HSE06": 1.57, "r2SCAN": 0.63}, "run_times": ["r²SCAN relaxation of the crystal, in VASP (5 atoms): 155 s on 16 vCPUs (Intel Xeon).", "r²SCAN relaxations along the path, in VASP (5 atoms): 536 s on 16 vCPUs (AMD EPYC).", "HSE06 single point at the peak, in VASP (5 atoms): 876 s on 32 vCPUs (AMD EPYC).", "r²SCAN single point at the peak, in VASP (5 atoms): 36 s on 16 vCPUs (AMD EPYC).", "r²SCAN phonons and stiffness of the unstrained crystal, in VASP (20 atoms): 426 s on 32 vCPUs (AMD EPYC).", "r²SCAN phonons and stiffness of the strained crystal, in VASP, 4 runs (20 atoms): 1,548 to 2,088 s each on 32 vCPUs (AMD EPYC, Intel Xeon).", "PBEsol relaxation of the crystal, in VASP (5 atoms): 21 s on 16 vCPUs (AMD EPYC).", "PBEsol relaxations along the path, in VASP (5 atoms): 426 s on 16 vCPUs (AMD EPYC).", "RPBE relaxation of the crystal, in VASP (5 atoms): 50 s on 16 vCPUs (AMD EPYC).", "RPBE relaxations along the path, in VASP (5 atoms): 437 s on 16 vCPUs (AMD EPYC)."]}